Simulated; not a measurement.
{"material": "Pnma ThSe₂(100) on P-4m2 CdZnTe₂(001) [zincblende (100)]", "family": "junctions of semiconductors and insulators", "design": {"substrate": "CdZnTe2", "film": "ThSe2", "fit": 1}, "method": "One abrupt interface between two stoichiometric slabs in vacuum, at 0 K, with the film strained to the substrate. Indices are on the axes of each space group's standard setting. Each crystal was relaxed beforehand in r²SCAN+rVV10 in VASP. The learned potential PET-MAD ranked its faces and endings, and with D3 chose the arrangement, and but for magnetic metals and some other magnets set the film's thinning and inner displacements and each slab's far face, which DFT holds as they are. r²SCAN+rVV10 in our DFT code (PAW, 480 eV, dipole correction) relaxed up to 6 Å on each side of the interface, and the same atoms of each slab alone, for up to three pairs of endings. The values are those of the pair with the highest work of separation less the cost of its two cuts, which is the potential's less what the bare slabs gain in DFT. Band edges are those of the unstrained bulk crystals in HSE06, plus any spin–orbit shift from r²SCAN in VASP, lined up by the atoms' potentials in each slab's middle, and followed to the interface along any field there.", "check_against_measurements": {"summary": "The valence offsets were compared with published measurements on 103 pairs, whatever face was measured, and the conduction offsets on 40, many of them derived from measured gaps. They were 0.91 and 0.93 eV off (root mean square). Half of the valence offsets were within 0.38 eV, but 19 missed by over 1 eV, and the worst by 3.9 eV. Sorted afterwards, those with a face that is said to be made neutral by a partly filled plane, or with a warning of a field, did no better than predicting no change, and those with a gap of over 6 eV were about 1.2 eV off. The work and the dipole are unchecked. About a fifth of the library was added after this comparison: most of its magnets, ordered alloys and semimetals, every crystal of over 24 atoms, and those with Pr, Nd or a noble gas.", "properties": {"valence offset": {"bar": "missed, with a mean error in a change of 0.92 eV, against a bar of 0.35 and 1.76 for predicting no change", "least_change_taken_as_resolved": "0.95 eV"}, "conduction offset": {"bar": "missed, with a mean error in a change of 0.70 eV, against a bar of 0.35 and 1.42 for predicting no change", "least_change_taken_as_resolved": "0.95 eV"}}}, "warnings": ["Under this face, CdZnTe₂'s ordered cell has planes with unlike shares of Cd and Zn, where a random alloy's are alike. So its bare levels and the values belong to this ordering and ending, and needn't be the alloy's.", "CdZnTe₂ is a small ordered cell, which stands for a crystal whose mixed atoms are usually disordered. Its gap and band edges may differ from a random one's by a few tenths of an eV.", "Nothing tests how far the two crystals would react in time, or whether this interface could be grown. Other faces, endings or oxygen contents can give very different values."], "caution": "Some of these results are doubtful; see the notes after them.", "substrate": {"formula": "CdZnTe2", "space_group": "P-4m2", "lattice_lengths_A": [4.431, 4.431, 6.381], "face": "(001)", "cells_in_the_ending": 2, "outer_planes_before_relaxing": "Zn, Te₂ at 1.5 Å", "on_the_relaxed_bare_face": "each element's outermost atom lies at a depth of 0.0 Å for Zn, 0.0 Å for Te and 1.8 Å for Cd", "hse06_gap_eV": 1.53, "r2scan_rvv10_gap_without_spin_orbit_coupling_eV": 1.36, "spin_orbit_coupling_included": true, "bare_ionisation_energy_eV": 5.2, "bare_electron_affinity_eV": 3.67}, "film": {"formula": "ThSe2", "space_group": "Pnma", "lattice_lengths_A": [7.611, 4.432, 9.085], "face": "(100)", "cells_in_the_ending": 1, "outer_planes_before_relaxing": "Se, Se at 1.3 Å, Th₂ at 2.1 Å, Se at 3.0 Å", "on_the_relaxed_bare_face": "each element's outermost atom lies at a depth of 0.0 Å for Se and 1.7 Å for Th", "note": "The lattice lengths are the unstrained crystal's, and the bare levels the strained film's.", "hse06_gap_eV": 1.05, "r2scan_rvv10_gap_without_spin_orbit_coupling_eV": 0.93, "spin_orbit_coupling_included": true, "bare_ionisation_energy_eV": 6.3, "bare_electron_affinity_eV": 5.25}, "fit": "2 cells of ThSe₂(100) on 4 of CdZnTe₂(001), with [001] along [010], in 78.5 Å² and 136 atoms; the film is strained by +0.0% and −2.5% in the plane and +1.3% along its normal", "values": {"valence_offset_eV": -1.2, "conduction_offset_eV": -1.68, "work_of_separation_J_per_m2": 0.31, "shortest_distance_across_A": 2.61, "interface_dipole_eV": -0.09, "alignment": "a broken gap (type III), with the lower conduction edge in ThSe₂ and the higher valence edge in CdZnTe₂"}, "standard_errors": {"valence_offset_eV": 0.2, "conduction_offset_eV": 0.2, "interface_dipole_eV": 0.2}, "definitions": {"valence_offset_eV": "The film's valence edge less the substrate's.", "conduction_offset_eV": "The film's conduction edge less the substrate's.", "work_of_separation_J_per_m2": "The energy to part the interface into two relaxed slabs, with the film still strained.", "shortest_distance_across_A": "The shortest distance between an atom of the substrate and one of the film.", "interface_dipole_eV": "How far joining raises the film's levels against the substrate's, from where a common vacuum level puts them.", "standard_errors": "Rough allowances for tied endings, a field in a slab, charge in r²SCAN's bands or a semimetal's gap on the k-mesh. They aren't statistical, and leave out the method's own error."}, "search": ["the learned potential PET-MAD, with D3's dispersion, relaxed 32 placings, and has a work of separation of 0.34 J/m² for this one", "CdZnTe₂(001) is made neutral by a partly filled outer plane, and ends, before relaxing and in 2 cells of its face, in Zn, Te₂ at 1.5 Å", "ThSe₂ ends, before relaxing and in one cell of its face, in Se, Se at 1.3 Å, Th₂ at 2.1 Å, Se at 3.0 Å", "CdZnTe₂'s indices are on its ordered cell's axes, and its (001) is the (100) face of its parent zincblende"], "other_endings": [], "bonding": "shortest distance across 2.61 Å (Se–Zn, the film's atom first); contacts within 1.17 times their covalent radii and 0.7 Å of both atoms' shortest: Se–Zn 2.5 per nm² at 2.61–2.65 Å", "structure": {"cell_A": [[0.0, 8.861, 0.0], [-8.861, 0.0, 0.0], [0.0, 0.0, 61.44]], "symbols": "Zn Te Te Cd Cd Te Te Zn Zn Te Te Cd Cd Te Te Zn Zn Te Te Cd Cd Te Te Zn Zn Te Te Cd Cd Te Te Zn Zn Te Te Cd Cd Te Te Zn Zn Te Te Cd Cd Te Te Zn Zn Te Te Cd Cd Te Te Zn Zn Te Te Cd Cd Te Te Zn Se Se Th Th Se Se Se Se Th Th Se Se Se Se Th Th Se Se Se Se Th Th Se Se Se Se Th Th Se Se Se Se Th Th Se Se Se Se Th Th Se Se Se Se Th Th Se Se Se Se Th Th Se Se Se Se Th Th Se Se Se Se Th Th Se Se Se Se Th Th Se Se", "substrate_atoms": 64, "positions_from_the_learned_potential_A": [[-6.64, 2.22, 6.56], [-6.64, 4.67, 6.57], [-2.21, 4.21, 6.57], [-8.85, 8.86, 8.35], [-8.85, 4.43, 8.35], [-0.01, 6.64, 10.09], [-8.85, 2.21, 10.09], [-6.65, 2.22, 11.54], [-6.65, 6.65, 11.54], [-6.65, 4.43, 13.0], [-2.22, 4.43, 13.0], [0.0, 0.0, 14.73], [0.0, 4.43, 14.73], [0.0, 6.65, 16.46], [0.0, 2.22, 16.46], [-6.65, 2.22, 17.92], [-6.65, 6.65, 17.92], [-6.65, 4.43, 19.38], [-2.22, 4.43, 19.38], [0.0, 0.0, 21.11], [0.0, 4.43, 21.11], [0.0, 6.65, 22.84], [0.0, 2.22, 22.84], [-6.65, 2.22, 24.3], [-6.65, 6.65, 24.3], [-6.65, 4.45, 25.73], [-2.21, 4.44, 25.73], [-8.85, 8.74, 27.51], [-0.0, 4.51, 27.5], [-0.19, 6.63, 29.36], [-8.67, 2.2, 29.06], [-6.66, 6.08, 29.97], [-2.21, 6.65, 6.56], [-2.21, 0.24, 6.57], [-6.64, 8.64, 6.57], [-4.42, 4.43, 8.35], [-4.42, 8.86, 8.35], [-4.44, 2.21, 10.09], [-4.42, 6.64, 10.09], [-2.22, 6.65, 11.54], [-2.22, 2.22, 11.54], [-2.22, 0.0, 13.0], [-6.65, 0.0, 13.0], [-4.43, 4.43, 14.73], [-4.43, 0.0, 14.73], [-4.43, 2.22, 16.46], [-4.43, 6.65, 16.46], [-2.22, 6.65, 17.92], [-2.22, 2.22, 17.92], [-2.22, 0.0, 19.38], [-6.65, 0.0, 19.38], [-4.43, 4.43, 21.11], [-4.43, 0.0, 21.11], [-4.43, 2.22, 22.84], [-4.43, 6.65, 22.84], [-2.22, 6.65, 24.3], [-2.22, 2.22, 24.3], [-2.22, 8.84, 25.74], [-6.64, 8.84, 25.73], [-4.42, 4.52, 27.49], [-4.44, 8.75, 27.52], [-4.63, 2.21, 29.05], [-4.27, 6.63, 29.38], [-2.22, 2.54, 29.67], [-4.44, 7.73, 54.88], [-6.66, 1.66, 54.29], [-4.44, 2.44, 52.74], [-6.66, 7.41, 53.14], [-4.44, 5.27, 52.53], [-4.44, 8.82, 51.26], [-6.66, 2.99, 50.66], [-6.66, 6.45, 50.13], [-4.45, 4.76, 49.15], [-6.66, 0.33, 49.12], [-4.44, 2.02, 48.27], [-4.45, 7.3, 47.45], [-6.66, 4.4, 46.97], [-6.66, 0.82, 46.15], [-4.45, 2.51, 45.3], [-6.66, 6.94, 45.27], [-4.45, 5.25, 44.42], [-4.45, 8.83, 43.59], [-6.66, 2.88, 43.12], [-6.66, 6.45, 42.3], [-4.45, 4.76, 41.45], [-6.66, 0.33, 41.41], [-4.44, 2.02, 40.56], [-4.45, 7.3, 39.74], [-6.66, 4.4, 39.27], [-6.66, 0.82, 38.44], [-4.45, 2.51, 37.59], [-6.66, 6.9, 37.56], [-4.44, 5.24, 36.55], [-4.42, 8.69, 36.05], [-6.66, 2.92, 35.41], [-6.66, 6.41, 34.2], [-4.44, 4.34, 33.6], [-6.66, 0.37, 34.07], [-4.49, 1.27, 32.51], [-6.65, 4.19, 31.71], [-0.01, 7.73, 54.88], [-2.23, 1.66, 54.29], [-0.01, 2.44, 52.74], [-2.23, 7.41, 53.14], [-0.01, 5.27, 52.53], [-0.01, 8.82, 51.26], [-2.23, 2.99, 50.66], [-2.23, 6.45, 50.13], [-0.01, 4.76, 49.15], [-2.23, 0.33, 49.12], [-0.01, 2.02, 48.27], [-0.02, 7.3, 47.45], [-2.23, 4.4, 46.97], [-2.23, 0.82, 46.15], [-0.02, 2.51, 45.3], [-2.23, 6.94, 45.27], [-0.02, 5.25, 44.42], [-0.01, 8.83, 43.59], [-2.23, 2.88, 43.12], [-2.23, 6.45, 42.3], [-0.01, 4.76, 41.45], [-2.23, 0.33, 41.41], [-0.01, 2.02, 40.56], [-0.02, 7.3, 39.74], [-2.23, 4.4, 39.27], [-2.23, 0.82, 38.44], [-0.02, 2.51, 37.59], [-2.23, 6.91, 37.55], [-0.03, 5.24, 36.55], [-0.04, 8.69, 36.05], [-2.23, 2.91, 35.42], [-2.23, 6.42, 34.09], [-0.0, 4.34, 33.6], [-2.23, 0.41, 33.98], [-8.83, 1.26, 32.51], [-2.22, 4.01, 31.78]], "relaxed_positions_A": [[-6.64, 2.22, 6.56], [-6.64, 4.67, 6.57], [-2.21, 4.21, 6.57], [-8.85, 8.86, 8.35], [-8.85, 4.43, 8.35], [-0.01, 6.64, 10.09], [-8.85, 2.21, 10.09], [-6.65, 2.22, 11.54], [-6.65, 6.65, 11.54], [-6.65, 4.43, 13.0], [-2.22, 4.43, 13.0], [0.0, 0.0, 14.73], [0.0, 4.43, 14.73], [0.0, 6.65, 16.46], [0.0, 2.22, 16.46], [-6.65, 2.22, 17.92], [-6.65, 6.65, 17.92], [-6.65, 4.43, 19.38], [-2.22, 4.43, 19.38], [0.0, 0.0, 21.11], [0.0, 4.43, 21.11], [0.0, 6.65, 22.84], [0.0, 2.22, 22.84], [-6.65, 2.22, 24.3], [-6.65, 6.65, 24.3], [-6.65, 4.46, 25.77], [-2.22, 4.45, 25.76], [-8.86, 8.79, 27.5], [-0.01, 4.51, 27.5], [-0.21, 6.67, 29.38], [-8.65, 2.21, 29.11], [-6.65, 6.18, 29.87], [-2.21, 6.65, 6.56], [-2.21, 0.24, 6.57], [-6.64, 8.64, 6.57], [-4.42, 4.43, 8.35], [-4.42, 8.86, 8.35], [-4.44, 2.21, 10.09], [-4.42, 6.64, 10.09], [-2.22, 6.65, 11.54], [-2.22, 2.22, 11.54], [-2.22, 0.0, 13.0], [-6.65, 0.0, 13.0], [-4.43, 4.43, 14.73], [-4.43, 0.0, 14.73], [-4.43, 2.22, 16.46], [-4.43, 6.65, 16.46], [-2.22, 6.65, 17.92], [-2.22, 2.22, 17.92], [-2.22, 0.0, 19.38], [-6.65, 0.0, 19.38], [-4.43, 4.43, 21.11], [-4.43, 0.0, 21.11], [-4.43, 2.22, 22.84], [-4.43, 6.65, 22.84], [-2.22, 6.65, 24.3], [-2.22, 2.22, 24.3], [-2.22, 8.84, 25.76], [-6.65, 8.84, 25.76], [-4.43, 4.51, 27.5], [-4.44, 8.79, 27.5], [-4.65, 2.21, 29.1], [-4.23, 6.67, 29.38], [-2.22, 2.56, 29.65], [-4.44, 7.68, 54.83], [-6.66, 1.61, 54.25], [-4.44, 2.4, 52.69], [-6.66, 7.36, 53.1], [-4.44, 5.22, 52.49], [-4.44, 8.77, 51.22], [-6.66, 2.94, 50.62], [-6.66, 6.4, 50.09], [-4.44, 4.72, 49.11], [-6.66, 0.28, 49.08], [-4.44, 1.97, 48.23], [-4.44, 7.26, 47.4], [-6.66, 4.35, 46.93], [-6.66, 0.77, 46.11], [-4.44, 2.46, 45.26], [-6.66, 6.89, 45.23], [-4.44, 5.2, 44.37], [-4.44, 8.78, 43.55], [-6.66, 2.83, 43.08], [-6.66, 6.4, 42.26], [-4.44, 4.72, 41.4], [-6.66, 0.28, 41.37], [-4.44, 1.97, 40.52], [-4.44, 7.26, 39.7], [-6.66, 4.35, 39.23], [-6.66, 0.77, 38.4], [-4.44, 2.46, 37.55], [-6.66, 6.85, 37.49], [-4.44, 5.19, 36.53], [-4.43, 8.68, 36.0], [-6.66, 2.85, 35.38], [-6.66, 6.38, 34.26], [-4.44, 4.32, 33.53], [-6.66, 0.31, 34.01], [-4.47, 1.35, 32.57], [-6.66, 4.26, 31.71], [-0.01, 7.68, 54.83], [-2.23, 1.61, 54.25], [-0.01, 2.4, 52.69], [-2.22, 7.36, 53.1], [-0.01, 5.22, 52.49], [-0.01, 8.77, 51.22], [-2.23, 2.94, 50.62], [-2.23, 6.4, 50.09], [-0.01, 4.72, 49.11], [-2.23, 0.28, 49.08], [-0.01, 1.97, 48.23], [-0.01, 7.26, 47.4], [-2.23, 4.35, 46.93], [-2.23, 0.77, 46.11], [-0.01, 2.46, 45.26], [-2.23, 6.89, 45.23], [-0.01, 5.2, 44.37], [-0.01, 8.78, 43.55], [-2.23, 2.83, 43.08], [-2.23, 6.4, 42.26], [-0.01, 4.72, 41.4], [-2.23, 0.28, 41.37], [-0.01, 1.97, 40.52], [-0.01, 7.26, 39.7], [-2.23, 4.35, 39.23], [-2.23, 0.77, 38.4], [-0.01, 2.46, 37.55], [-2.23, 6.86, 37.48], [-0.02, 5.19, 36.53], [-0.03, 8.68, 36.0], [-2.23, 2.84, 35.39], [-2.23, 6.38, 34.18], [-0.01, 4.32, 33.53], [-2.23, 0.33, 33.96], [-8.85, 1.35, 32.57], [-2.23, 4.13, 31.74]], "largest_force_eV_per_A": 0.052}, "notes_on_the_results": {"warnings": ["CdZnTe₂'s bare levels, and so the dipole, are those of its partly filled plane, and may be far from a real surface's. So may the line-up, where the crystals hardly bond.", "In r²SCAN's narrower gaps the two crystals' bands overlap, so charge that passes between them may make the offsets too small.", "Alone, the slab of CdZnTe₂ has rearranged, moving an atom of Zn by 1.4 Å, much as in the joined cell. Its bare levels are that slab's, and the work is measured against it."]}, "run_times": ["structure search with the learned potential PET-MAD and D3 (136 atoms): 238 s on 16 vCPUs (AMD EPYC).", "r²SCAN+rVV10 potentials and edges of a bulk crystal in our DFT code, 2 runs (4 to 12 atoms): 5 to 7 s each on 16 vCPUs (AMD EPYC).", "HSE06 band edges of a bulk crystal in our DFT code, 2 runs (4 to 12 atoms): 8 to 12 s each on 16 vCPUs (AMD EPYC).", "r²SCAN+rVV10 relaxation of a slab in our DFT code, 3 runs (64 to 136 atoms): 100 to 441 s each on 16 vCPUs (AMD EPYC, Intel Xeon).", "r²SCAN+rVV10 single point of a slab in our DFT code (136 atoms): 299 s on 60 vCPUs (Intel Xeon).", "r²SCAN+rVV10 single point of a slab in our DFT code, 2 runs (64 to 72 atoms): 180 to 281 s each on 16 vCPUs (Intel Xeon)."]}